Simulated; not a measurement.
{"series": "O replaced by 2 F, on a rearranged form of fluorinated monoclinic HfO₂(-111), with F", "what_changes": "the coverage", "about": "These values are gathered from the members' own records, and the series may have further members that aren't given here. A pair of members is compared in the methods that have both. The methods disagree on it if two put it in opposite orders, each by more than any stated margin, and it's otherwise too close to tell if one is within that margin. Signs are counted likewise. A percentage is null where the mean size is within the margin. Agreement between methods doesn't show that they're right.", "quantities": [{"quantity": "the mean energy of O(surface) + 2 HF(g) → 2 F(surface) + H₂O(g), in eV", "methods_and_checks": ["r²SCAN+rVV10, on the lowest structures that a search on learned potentials and DFT's relaxations found. A mean or a change counts from the starting surface. RPBE, rev-vdW-DF2 and HSE06 are single points on the r²SCAN+rVV10 structures and lattice, and of those only rev-vdW-DF2 has dispersion. The cell keeps the untreated lattice, so a modified layer can be strained. Energies have no zero-point, thermal or spin–orbit terms, and none is a barrier. These values haven't been checked against measurements. The starting surface is a rearranged form, which a search with nothing added found below the surface as it was first made."], "members": [{"member": "0.8 per nm², or 1/3 for each (1×1) cell of the unreconstructed face", "note": "Back bonds broken in the cell, besides those of the atoms that were exchanged: 1. Added atoms that lie beneath a neighbour: 1. Atoms other than H, N, O, S and halogens that lie over 1.2 Å from the starting places that they best match: 1 Hf (up to 2.7 Å).", "r²SCAN+rVV10": -1.31, "RPBE": -1.08, "rev-vdW-DF2": -1.12, "HSE06": -1.19}, {"member": "1.5 per nm², or 2/3 for each (1×1) cell of the unreconstructed face", "note": "Back bonds broken in the cell, besides those of the atoms that were exchanged: 3 (2 of them to the starting surface's bridging OH, NHₓ or F). Added atoms that lie beneath a neighbour: 1. Atoms other than H, N, O, S and halogens that lie over 1.2 Å from the starting places that they best match: 2 Hf (up to 2.7 Å).", "r²SCAN+rVV10": -1.32, "RPBE": -1.21, "rev-vdW-DF2": -1.17, "HSE06": -1.26}, {"member": "2.3 per nm², or 1 for each (1×1) cell of the unreconstructed face", "note": "Back bonds broken in the cell, besides those of the atoms that were exchanged: 4 (3 of them to the starting surface's bridging OH, NHₓ or F). Added atoms that lie beneath a neighbour: 1. Atoms other than H, N, O, S and halogens that lie over 1.2 Å from the starting places that they best match: 1 Hf (up to 4.7 Å; 1 lifted by over 1.5 Å, and at most 3.0). New bonds among the surface's own atoms: 1 Hf–F.", "r²SCAN+rVV10": -1.43, "RPBE": -1.13, "rev-vdW-DF2": -1.22, "HSE06": -1.28}, {"member": "3.1 per nm², or 4/3 for each (1×1) cell of the unreconstructed face", "note": "Back bonds broken in the cell, besides those of the atoms that were exchanged: 3 (2 of them to the starting surface's bridging OH, NHₓ or F). Added atoms that lie beneath a neighbour: 2. Atoms other than H, N, O, S and halogens that lie over 1.2 Å from the starting places that they best match: 1 Hf (up to 4.9 Å; 1 lifted by over 1.5 Å, and at most 2.8). New bonds among the surface's own atoms: 1 Hf–F.", "r²SCAN+rVV10": -1.38, "RPBE": -1.03, "rev-vdW-DF2": -1.17, "HSE06": -1.22}, {"member": "4.6 per nm², or 2 for each (1×1) cell of the unreconstructed face", "note": "Back bonds broken in the cell, besides those of the atoms that were exchanged: 4 (3 of them to the starting surface's bridging OH, NHₓ or F). Added atoms that lie beneath a neighbour: 4. Atoms other than H, N, O, S and halogens that lie over 1.2 Å from the starting places that they best match: 3 Hf (up to 3.3 Å; 2 lifted by over 1.5 Å, and at most 2.8). New bonds among the surface's own atoms: 1 Hf–F.", "r²SCAN+rVV10": -1.36, "RPBE": -1.09, "rev-vdW-DF2": -1.17, "HSE06": -1.21}], "agreement": {"margin": 0.03, "all methods": {"on_each_member's_sign": {"agree": 5, "disagree": 0}, "on_each_pair's_order": {"agree": 3, "disagree": 4, "too_close_to_tell": 3}}, "RPBE against r²SCAN+rVV10": {"on_each_member's_sign": {"agree": 5, "disagree": 0}, "on_each_pair's_order": {"agree": 3, "disagree": 4, "too_close_to_tell": 3}, "mean_difference": 0.252, "mean_absolute_difference_as_percent_of_the_mean_size": 18.5, "mean_absolute_difference_in_changes_between_members_as_percent_of_their_mean_size": 183.3}, "rev-vdW-DF2 against r²SCAN+rVV10": {"on_each_member's_sign": {"agree": 5, "disagree": 0}, "on_each_pair's_order": {"agree": 6, "disagree": 0, "too_close_to_tell": 4}, "mean_difference": 0.19, "mean_absolute_difference_as_percent_of_the_mean_size": 14.0, "mean_absolute_difference_in_changes_between_members_as_percent_of_their_mean_size": 46.7}, "HSE06 against r²SCAN+rVV10": {"on_each_member's_sign": {"agree": 5, "disagree": 0}, "on_each_pair's_order": {"agree": 3, "disagree": 2, "too_close_to_tell": 5}, "mean_difference": 0.128, "mean_absolute_difference_as_percent_of_the_mean_size": 9.4, "mean_absolute_difference_in_changes_between_members_as_percent_of_their_mean_size": 76.7}}}, {"quantity": "the rise of the vacuum level over the slab's inside, in eV", "methods_and_checks": ["r²SCAN+rVV10, on the lowest structures that a search on learned potentials and DFT's relaxations found. A mean or a change counts from the starting surface. RPBE, rev-vdW-DF2 and HSE06 are single points on the r²SCAN+rVV10 structures and lattice, and of those only rev-vdW-DF2 has dispersion. The cell keeps the untreated lattice, so a modified layer can be strained. Energies have no zero-point, thermal or spin–orbit terms, and none is a barrier. These values haven't been checked against measurements. The starting surface is a rearranged form, which a search with nothing added found below the surface as it was first made. A rebuilt layer's shift of levels depends on the structure that its search ended in, which all the methods share. In 76 such layers a second search moved it by a mean 22% (0.24 eV) in r²SCAN+rVV10, and by up to 2 eV, with a change of sign. It moved 78 plain overlayers' shifts by a mean 4%, and seven of those by 0.05 to 0.5 eV."], "members": [{"member": "0.8 per nm², or 1/3 for each (1×1) cell of the unreconstructed face", "r²SCAN+rVV10": 0.46, "RPBE": 0.43, "rev-vdW-DF2": 0.44, "HSE06": 0.46}, {"member": "1.5 per nm², or 2/3 for each (1×1) cell of the unreconstructed face", "r²SCAN+rVV10": 0.23, "RPBE": 0.23, "rev-vdW-DF2": 0.23, "HSE06": 0.22}, {"member": "2.3 per nm², or 1 for each (1×1) cell of the unreconstructed face", "r²SCAN+rVV10": -0.87, "RPBE": -0.84, "rev-vdW-DF2": -0.83, "HSE06": -0.92}, {"member": "3.1 per nm², or 4/3 for each (1×1) cell of the unreconstructed face", "r²SCAN+rVV10": -0.18, "RPBE": -0.16, "rev-vdW-DF2": -0.16, "HSE06": -0.2}, {"member": "4.6 per nm², or 2 for each (1×1) cell of the unreconstructed face", "r²SCAN+rVV10": -0.31, "RPBE": -0.3, "rev-vdW-DF2": -0.3, "HSE06": -0.33}], "agreement": {"margin": 0.03, "all methods": {"on_each_member's_sign": {"agree": 5, "disagree": 0}, "on_each_pair's_order": {"agree": 10, "disagree": 0}}, "RPBE against r²SCAN+rVV10": {"on_each_member's_sign": {"agree": 5, "disagree": 0}, "on_each_pair's_order": {"agree": 10, "disagree": 0}, "mean_difference": 0.006, "mean_absolute_difference_as_percent_of_the_mean_size": 4.4, "mean_absolute_difference_in_changes_between_members_as_percent_of_their_mean_size": 4.4}, "rev-vdW-DF2 against r²SCAN+rVV10": {"on_each_member's_sign": {"agree": 5, "disagree": 0}, "on_each_pair's_order": {"agree": 10, "disagree": 0}, "mean_difference": 0.01, "mean_absolute_difference_as_percent_of_the_mean_size": 4.4, "mean_absolute_difference_in_changes_between_members_as_percent_of_their_mean_size": 4.4}, "HSE06 against r²SCAN+rVV10": {"on_each_member's_sign": {"agree": 5, "disagree": 0}, "on_each_pair's_order": {"agree": 10, "disagree": 0}, "mean_difference": -0.02, "mean_absolute_difference_as_percent_of_the_mean_size": 4.9, "mean_absolute_difference_in_changes_between_members_as_percent_of_their_mean_size": 3.4}}}, {"quantity": "the energy to take off HfF₄(g), in eV", "methods_and_checks": ["r²SCAN+rVV10. Each value is one local removal from the lowest structure that a search found, with ligands from within 5 Å. What stays behind was only relaxed, so a value is an upper bound, and can jump by several eV between members with the atom that was within reach and how well its hole heals. All the methods share those structures, so their agreement doesn't make such a jump a trend in etching. None has been checked against a measurement. RPBE, rev-vdW-DF2 and HSE06 are single points on the r²SCAN+rVV10 structures and lattice, and of those only rev-vdW-DF2 has dispersion. The cell keeps the untreated lattice, so a modified layer can be strained. Energies have no zero-point, thermal or spin–orbit terms, and none is a barrier."], "members": [{"member": "0.8 per nm², or 1/3 for each (1×1) cell of the unreconstructed face", "note": "Bonds cut: 3 Hf–F. It had 4 of its 4 ligands already.", "r²SCAN+rVV10": 2.74, "RPBE": 1.17, "rev-vdW-DF2": 2.22, "HSE06": 2.03}, {"member": "1.5 per nm², or 2/3 for each (1×1) cell of the unreconstructed face", "note": "Bonds cut: 3 Hf–F. It had 4 of its 4 ligands already.", "r²SCAN+rVV10": 2.74, "RPBE": 1.19, "rev-vdW-DF2": 2.22, "HSE06": 2.05}, {"member": "2.3 per nm², or 1 for each (1×1) cell of the unreconstructed face", "note": "Bonds cut: 4 Hf–F. It had 4 of its 4 ligands already.", "r²SCAN+rVV10": 2.98, "RPBE": 1.13, "rev-vdW-DF2": 2.33, "HSE06": 2.15}, {"member": "3.1 per nm², or 4/3 for each (1×1) cell of the unreconstructed face", "note": "Bonds cut: 5 Hf–F. It had 4 of its 4 ligands already.", "r²SCAN+rVV10": 2.53, "RPBE": 0.46, "rev-vdW-DF2": 1.86, "HSE06": 1.58}, {"member": "4.6 per nm², or 2 for each (1×1) cell of the unreconstructed face", "note": "Bonds cut: 4 Hf–F. It had 4 of its 4 ligands already.", "r²SCAN+rVV10": 3.03, "RPBE": 0.99, "rev-vdW-DF2": 2.34, "HSE06": 2.1}], "agreement": {"margin": 0.03, "all methods": {"on_each_member's_sign": {"agree": 5, "disagree": 0}, "on_each_pair's_order": {"agree": 4, "disagree": 5, "too_close_to_tell": 1}}, "RPBE against r²SCAN+rVV10": {"on_each_member's_sign": {"agree": 5, "disagree": 0}, "on_each_pair's_order": {"agree": 4, "disagree": 5, "too_close_to_tell": 1}, "mean_difference": -1.82, "mean_absolute_difference_as_percent_of_the_mean_size": 64.8, "mean_absolute_difference_in_changes_between_members_as_percent_of_their_mean_size": 121.8}, "rev-vdW-DF2 against r²SCAN+rVV10": {"on_each_member's_sign": {"agree": 5, "disagree": 0}, "on_each_pair's_order": {"agree": 8, "disagree": 0, "too_close_to_tell": 2}, "mean_difference": -0.61, "mean_absolute_difference_as_percent_of_the_mean_size": 21.8, "mean_absolute_difference_in_changes_between_members_as_percent_of_their_mean_size": 39.5}, "HSE06 against r²SCAN+rVV10": {"on_each_member's_sign": {"agree": 5, "disagree": 0}, "on_each_pair's_order": {"agree": 8, "disagree": 1, "too_close_to_tell": 1}, "mean_difference": -0.822, "mean_absolute_difference_as_percent_of_the_mean_size": 29.3, "mean_absolute_difference_in_changes_between_members_as_percent_of_their_mean_size": 59.7}}}]}